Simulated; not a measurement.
{"film": "amorphous InGaZnO₄", "defect": "one added O", "series": "Added O atoms in amorphous InGaZnO₄, from site to site", "method": "Plane-wave PAW DFT in our DFT code, at the one k-point (¼, ¼, ¼) and at the film's own fixed lattice. r²SCAN found the structures, with the middle of a smooth cutoff at 330 eV in the searches and then at 540 eV. HSE06, DD-PBE0 and HISS are single points at those structures, at 510 eV. DD-PBE0 has 1/ε∞ = 0.276 of exact exchange, by the film's calculated ε∞, and HISS is a double range-separated hybrid. An even number of electrons was relaxed without spin, and then tested for a lower magnetic state in r²SCAN, but in the hybrids only at a peroxide's saddles with a narrow gap. \"HSE06, relaxed\" is no single point, but has each structure converged again in HSE06. At each charge DFT relaxed starting structures about the site. Where a first round of those gave a form of the wanted sort, with an even number of electrons, a learned potential proposed more. The lowest form of that sort was taken, which needn't be the lowest in the cell. Where hops were searched, it then settled, step by step, into any lower minimum that it reaches with its charge kept, either over less than 0.2 eV or, if that minimum is no hop away, by a way no higher than its lowest hop. The film wasn't annealed about it. At −2 the added O is an oxide ion like the rest, and is taken to be the one that is left over when all O are matched to the perfect film's sites by the least movement. At 0 two O are bonded, as a peroxide. The first starts lay within about 3.5 Å of the chosen O, and were followed wherever they relaxed to. The charge −1, which has one hole within 4.2 Å of the added O, was searched from their forms. A single hole counts as trapped if two atoms have at least 0.45 of its spin in r²SCAN, by Hirshfeld's moments. r²SCAN tends to spread a hole, and to distort the film too little about it. It may find none where a hybrid would, and the hybrids' single points may bind one too weakly. That, or a missed form, would make the correlation energy U too low. So a hole was also relaxed in HSE06 directly, with the metals pushed back from one O near the defect, and the spin set there. It began from r²SCAN's lowest minimum, or from the form with no hole, and r²SCAN's starts may include its result. In \"HSE06, relaxed\", levels and comparisons between sites take the lower of the two forms, unless that hole went over 4.2 Å away. Where it's over 0.1 eV the lower, those comparisons leave out the other methods' values that involve this charge, as a film's means always do. They leave out those values in every method where HSE06's hole didn't stay at the defect, and r²SCAN's lies over 0.2 eV above one that spread or went elsewhere. A hop moves the defect by over 1.5 Å, or changes which anions are bonded to each other. It keeps its charge all the way, and in r²SCAN has a barrier back of at least 0.15 eV. Ways on which the charge leaves for a band weren't aimed at, and don't count. An oxide ion often moves by pushing on the next, so any O within 3 Å of it may make that move. But where the spare's own place moves no more than 1.5 Å, it's called a rearrangement, and isn't ranked among the ion's hops. A peroxide's paths were searched without spin, so a lower one on which its two holes part would be missed. A hop's barrier is r²SCAN's highest saddle over the start, with no zero-point energy or correction for images. Where it has several, those within 0.1 eV of that one were tested too, and some lower ones, as where its prefactor is large. So was every saddle at which a peroxide's bond is over 1.6 Å long, or shared with a third O, as the hybrids raise those. Its rate adds the waiting time over any of them that lengthens the wait by a quarter or more in some method. An untested one may still be the slowest. A rate is along that one way, and counts no time in any minimum but the start. A hop's end may fall further. A single hop may be undone, so these aren't the activation energies of diffusion. Climbing-image nudged elastic bands (NEBs) ran towards the likeliest neighbouring minima. A saddle was sought at each hump, and any that converged was relaxed down both sides, until saddles, or NEBs with no hump, joined the two ends, or a few rounds had run. The lowest hops found are given, with each sort of end in turn. Rates are from harmonic transition-state theory with quantum modes and no thermal expansion, times Skodje and Truhlar's tunnelling factor for a parabolic barrier. A prefactor is one saddle's rate divided by exp(−barrier/kT), so it includes the zero-point energy, which the barrier leaves out. Every method's rate has r²SCAN's prefactor, in which any other mode within 15 cm⁻¹ of zero counts as 15. The modes are the whole cell's, at the lower cutoff. Structures and charges are r²SCAN's. A way that was still unjoined after a few rounds of NEBs was dropped, unless those put it under every joined hop, in which case more were run. In, Ga and Zn count as bonded to O, F or N within 2.65, 2.35 and 2.5 Å, and to Cl within 0.35 more. Two anions are bonded within 2.1 Å, or 2.3 with Cl. A metal's count of O leaves out an added O₂. Its bond to O is broken or made if it passes that length by 0.15 Å on both sides.", "film's_making": "The film is modelled by 8 cubic, periodic and stoichiometric cells of 168 atoms, with no surface and no hydrogen of their own. A learned potential cooled each from a melt, at 10 K/ps from 1,900 to 700 K, at no pressure. r²SCAN relaxed the cells to zero pressure, though a cube keeps a shear stress of about 1 GPa, and aged them: it put a vacancy (neutral, and +2) or a proton at each O, or a hydride beside each metal atom, relaxed, undid that and relaxed again, and kept any form that was over 0.04 eV lower with no O–O or metal–metal bond. A wider search can still find lower ones. A sputtered or ALD film isn't made so, and its structure may differ.", "known_errors": "At 14 sites of seven such defects in two compositions, r²SCAN's search was repeated with about twice the starts and paths. Two, of F and Cl in an O's place, found lower starts and hadn't ended. Of the others' 14 lowest barriers, eight stayed within 0.05 eV, and six fell, by 3 to 23%, so a lower hop is often missed. Converged again in cells four times as large, in r²SCAN at the lower cutoff, 13 barriers moved by 0.06 eV (root mean square; 4% of their mean), and one of them by about 20%. Another, which moves 26 atoms, didn't converge there. At the same structures, 94 r²SCAN barriers, none of them O₂'s, differed in VASP by 0.05 eV (root mean square; 4% of their mean), and the oxide ion's by 9%. Against the RPA at the same structures, 131 barriers of F, Cl, N₂ and the oxide ion differed by 8% in r²SCAN, 4% in HSE06, 5% in DD-PBE0 and 14% in HISS (root mean squares, over their mean of 1.3 eV). But 31 of a peroxide were on average 5% under the RPA's in r²SCAN, and 28% over it in HSE06, 33% in DD-PBE0 and 55% in HISS. These defects' prefactors weren't tested, and nor was the harmonic approximation.", "lab_check": "We know of no measured barrier or rate that is surely this defect's, so these values are unchecked.", "cell": {"atoms": "In24 Ga24 Zn24 O96", "side_Å": 12.75, "film's_density_g/cm³": 5.84}, "site": "cell 6, site 166, an O that was chosen at random, apart from its cell's others", "charges": [{"charge": "−2", "start": {"it_is": "an oxide ion", "its_anions": [{"atom": "O", "its_metals_(and_how_many_O_each_has)": "Ga at 1.90 Å (5 O), Zn at 2.05 Å (5 O), In at 2.19 Å (5 O), Zn at 2.20 Å (5 O)", "Bader_charge_e": -1.32}]}, "other_charges'_lowest_forms,_with_electrons_at_the_conduction_edge": {"0": {"away_Å": 5.5, "over_this_start,_with_that_move_but_no_barrier_eV": {"r²SCAN": 1.36, "HSE06": 1.61, "DD-PBE0": 2.42, "HISS": 2.45, "HSE06, relaxed": 1.65}}, "−1": {"away_Å": 0.3, "over_this_start,_with_that_move_but_no_barrier_eV": {"r²SCAN": 0.96, "HSE06": 1.29, "DD-PBE0": 1.7, "HISS": 1.78, "HSE06, relaxed": 1.32}}}, "search": "22 relaxations at neighbouring places, 24 NEBs and 21 saddles, some of which may be the same", "hops": [{"hop": "the spare oxide ion moves on", "the_spare's_place_moves,_whichever_O_takes_it,_by_Å": 3.93, "saddles_on_the_way": 3, "film's_change": {"furthest_move": "O by 1.80 Å", "move_over_0.5_Å": "4 O and 1 Zn", "bonds_broken": "1 In–O, 2 Ga–O and 3 Zn–O", "bonds_made": "1 In–O, 1 Ga–O and 1 Zn–O"}, "saddle": {"its_unstable_mode_moves_most": "O", "moving_O's_metals": "In at 2.02 Å (5 O), Zn at 2.04 Å (5 O), In at 2.13 Å (5 O)", "atoms_within_3.5_Å_of_the_moving_O_xyz": "O 0.00 0.00 0.00; In 0.17 1.83 0.85; Zn 1.86 -0.79 -0.25; In -0.93 -1.47 -1.23; O 2.05 0.10 1.61; O 0.83 -2.39 -0.70; O 1.43 -0.39 -2.21; O -0.28 2.40 -1.26; Ga 0.91 1.33 -2.22; O -2.85 0.59 0.46; O -0.77 1.40 2.73; O -1.76 -0.21 -2.68; O -2.38 -2.16 0.19; In 1.11 -1.41 2.68; O -0.98 -1.47 2.86", "imaginary_wavenumber_cm⁻¹": 69}, "end": {"it_is": "an oxide ion", "its_anions": [{"atom": "O", "its_metals_(and_how_many_O_each_has)": "In at 2.03 Å (5 O), In at 2.10 Å (4 O), In at 2.15 Å (6 O)", "Bader_charge_e": -1.26}]}, "end_over_the_start_eV": {"r²SCAN": 0.75, "HSE06": 0.67, "DD-PBE0": 0.65, "HISS": 0.53, "HSE06, relaxed": 0.67}, "barrier_eV": {"r²SCAN": 1.06, "HSE06": 0.95, "DD-PBE0": 0.94, "HISS": 0.89}, "barrier's_range_across_methods": {"eV": 0.17, "percent_of_their_mean": 18}, "repeats": [{"method": "Exact exchange with RPA correlation in our DFT code, on r²SCAN's orbitals, with a screening cutoff of 200 eV and at the same k-point and structures. The program warns of so coarse a mesh, but in one InGaZnO₄ cell a 2×2×2 one moved a level and two barriers of vacancies or H by under 0.01 eV (about 1% of a barrier).", "barrier_eV": 0.94}], "zero-point_change_eV": 0.02, "rates": {"100 °C": {"prefactor_THz": 2.2, "log10_of_the_rate_per_second": {"r²SCAN": -2.0, "HSE06": -0.4, "DD-PBE0": -0.3, "HISS": 0.3}, "range_in_decades": 2.3}, "250 °C": {"prefactor_THz": 2.7, "log10_of_the_rate_per_second": {"r²SCAN": 2.2, "HSE06": 3.3, "DD-PBE0": 3.4, "HISS": 3.8}, "range_in_decades": 1.6}, "400 °C": {"prefactor_THz": 3.0, "log10_of_the_rate_per_second": {"r²SCAN": 4.5, "HSE06": 5.4, "DD-PBE0": 5.4, "HISS": 5.8}, "range_in_decades": 1.3}}, "notes": ["At the saddle, a run in relaxed HSE06 failed."]}, {"hop": "the spare oxide ion moves on", "the_spare's_place_moves,_whichever_O_takes_it,_by_Å": 4.34, "saddles_on_the_way": 1, "film's_change": {"furthest_move": "O by 1.94 Å", "move_over_0.5_Å": "5 O and 1 Zn", "bonds_broken": "2 In–O, 1 Ga–O and 5 Zn–O", "bonds_made": "1 In–O and 4 Zn–O"}, "saddle": {"its_unstable_mode_moves_most": "O", "moving_O's_metals": "Zn at 2.04 Å (4 O), In at 2.06 Å (5 O), Zn at 2.12 Å (5 O), Zn at 2.36 Å (5 O), Zn at 2.46 Å (5 O)", "atoms_within_3.5_Å_of_the_moving_O_xyz": "O 0.00 0.00 0.00; Zn 1.08 0.89 1.49; In -0.28 -1.77 1.02; Zn -0.12 2.00 -0.69; Zn 2.28 -0.38 -0.48; Zn -1.71 0.83 1.56; O 1.82 1.69 -0.25; O 1.84 -0.92 1.50; O -2.23 -0.98 1.17; O -1.57 1.42 -1.88; O -0.82 2.53 1.15; O 0.18 -1.09 -2.94; Ga -1.39 -0.19 -2.82; O -0.38 -3.29 -0.41", "imaginary_wavenumber_cm⁻¹": 132}, "end": {"it_is": "an oxide ion", "its_anions": [{"atom": "O", "its_metals_(and_how_many_O_each_has)": "Zn at 1.95 Å (4 O), Zn at 1.98 Å (5 O), In at 2.06 Å (5 O), Zn at 2.10 Å (5 O)", "Bader_charge_e": -1.27}]}, "end_over_the_start_eV": {"r²SCAN": 0.92, "HSE06": 0.83, "DD-PBE0": 0.8, "HISS": 0.65, "HSE06, relaxed": 0.83}, "barrier_eV": {"r²SCAN": 1.09, "HSE06": 1.06, "DD-PBE0": 1.05, "HISS": 0.97, "HSE06, relaxed": 1.07}, "barrier's_range_across_methods": {"eV": 0.12, "percent_of_their_mean": 11}, "zero-point_change_eV": 0.03, "rates": {"100 °C": {"prefactor_THz": 1.1, "log10_of_the_rate_per_second": {"r²SCAN": -2.7, "HSE06": -2.3, "DD-PBE0": -2.1, "HISS": -1.1, "HSE06, relaxed": -2.4}, "range_in_decades": 1.6}, "250 °C": {"prefactor_THz": 1.4, "log10_of_the_rate_per_second": {"r²SCAN": 1.6, "HSE06": 1.9, "DD-PBE0": 2.0, "HISS": 2.8, "HSE06, relaxed": 1.9}, "range_in_decades": 1.2}, "400 °C": {"prefactor_THz": 1.5, "log10_of_the_rate_per_second": {"r²SCAN": 4.0, "HSE06": 4.2, "DD-PBE0": 4.3, "HISS": 4.9, "HSE06, relaxed": 4.2}, "range_in_decades": 0.9}}}], "barriers_of_the_other_hops_that_were_found,_in_r²SCAN_at_the_lower_cutoff_eV": [1.15, 1.23, 1.31], "notes": ["In r²SCAN, another charge's lowest form lies under the top of every hop that was found, so it may sooner change its charge. Doing so in place may take more."]}, {"charge": "0", "start": {"it_is": "a peroxide ion", "bonds": ["O–O at 1.458 Å"], "its_anions": [{"atom": "O", "its_metals_(and_how_many_O_each_has)": "Zn at 1.97 Å (4 O), Zn at 2.02 Å (5 O), In at 2.52 Å (5 O)", "Bader_charge_e": -0.69}, {"atom": "O", "its_metals_(and_how_many_O_each_has)": "Ga at 1.92 Å (5 O), In at 2.23 Å (6 O)", "Bader_charge_e": -0.71}]}, "other_charges'_lowest_forms,_with_electrons_at_the_conduction_edge": {"−1": {"away_Å": 5.6, "over_this_start,_with_that_move_but_no_barrier_eV": {"r²SCAN": -0.4, "HSE06": -0.32, "DD-PBE0": -0.72, "HISS": -0.67, "HSE06, relaxed": -0.33}}, "−2": {"away_Å": 5.5, "over_this_start,_with_that_move_but_no_barrier_eV": {"r²SCAN": -1.36, "HSE06": -1.61, "DD-PBE0": -2.42, "HISS": -2.45, "HSE06, relaxed": -1.65}}}, "search": "36 relaxations at neighbouring places, 16 NEBs and 20 saddles, some of which may be the same", "hops": [{"hop": "the O–O bond passes to another pair of O", "saddles_on_the_way": 2, "film's_change": {"furthest_move": "O by 1.97 Å", "move_over_0.5_Å": "2 O", "bonds_broken": "1 Ga–O", "bonds_made": "1 In–O and 1 Ga–O"}, "saddle": {"its_unstable_mode_moves_most": "O", "bonds": ["O–O at 1.890 Å", "O–O at 1.986 Å"], "its_anions": [{"atom": "O", "its_metals_(and_how_many_O_each_has)": "Ga at 1.94 Å (5 O), Zn at 1.94 Å (4 O), In at 2.18 Å (6 O)", "Bader_charge_e": -1.02}, {"atom": "O", "its_metals_(and_how_many_O_each_has)": "Ga at 1.90 Å (5 O), Zn at 1.95 Å (4 O), Zn at 1.99 Å (5 O)", "Bader_charge_e": -1.09}, {"atom": "O", "its_metals_(and_how_many_O_each_has)": "In at 2.17 Å (6 O), In at 2.31 Å (5 O)", "Bader_charge_e": -0.62}], "moving_O's_metals": "In at 2.17 Å (6 O), In at 2.31 Å (5 O)", "atoms_within_3.5_Å_of_the_moving_O_xyz": "O 0.00 0.00 0.00; O -0.89 1.67 -0.04; O 0.63 -1.84 0.40; In -2.16 -0.10 -0.15; In 1.95 1.13 0.52; O 0.81 0.96 2.27; Zn -0.66 2.14 1.83; Zn 2.23 -1.85 -0.71; O 2.75 -0.02 -1.18; Ga -0.20 2.61 -1.58; O -0.10 1.26 -2.85; O -2.33 -0.51 -2.14; O 1.52 2.73 -0.76; Ga -0.76 -3.13 0.30; O -2.68 -0.14 1.93; O -2.49 -2.35 0.01", "imaginary_wavenumber_cm⁻¹": 333}, "end": {"it_is": "a peroxide ion", "bonds": ["O–O at 1.525 Å"], "its_anions": [{"atom": "O", "its_metals_(and_how_many_O_each_has)": "Ga at 1.97 Å (5 O), Zn at 1.99 Å (4 O), In at 2.36 Å (6 O)", "Bader_charge_e": -0.78}, {"atom": "O", "its_metals_(and_how_many_O_each_has)": "In at 2.15 Å (6 O), In at 2.31 Å (5 O)", "Bader_charge_e": -0.65}]}, "end_over_the_start_eV": {"r²SCAN": 0.45, "HSE06": 0.51, "DD-PBE0": 0.52, "HISS": 0.58, "HSE06, relaxed": 0.51}, "barrier_eV": {"r²SCAN": 0.86, "HSE06": 1.25, "DD-PBE0": 1.31, "HISS": 1.57, "HSE06, relaxed": 1.27}, "barrier's_range_across_methods": {"eV": 0.71, "percent_of_their_mean": 57}, "repeats": [{"method": "Exact exchange with RPA correlation in our DFT code, on r²SCAN's orbitals, with a screening cutoff of 200 eV and at the same k-point and structures. The program warns of so coarse a mesh, but in one InGaZnO₄ cell a 2×2×2 one moved a level and two barriers of vacancies or H by under 0.01 eV (about 1% of a barrier).", "barrier_eV": 0.86}], "zero-point_change_eV": -0.05, "rates": {"100 °C": {"prefactor_THz": 9.1, "log10_of_the_rate_per_second": {"r²SCAN": 1.3, "HSE06": -3.9, "DD-PBE0": -4.8, "HISS": -8.3, "HSE06, relaxed": -4.2}, "range_in_decades": 9.6}, "250 °C": {"prefactor_THz": 7.0, "log10_of_the_rate_per_second": {"r²SCAN": 4.5, "HSE06": 0.8, "DD-PBE0": 0.2, "HISS": -2.3, "HSE06, relaxed": 0.6}, "range_in_decades": 6.8}, "400 °C": {"prefactor_THz": 6.3, "log10_of_the_rate_per_second": {"r²SCAN": 6.3, "HSE06": 3.4, "DD-PBE0": 3.0, "HISS": 1.0, "HSE06, relaxed": 3.3}, "range_in_decades": 5.3}}}], "barriers_of_the_other_hops_that_were_found,_in_r²SCAN_at_the_lower_cutoff_eV": [0.96, 1.04, 1.21, 1.26, 1.37, 1.41, 1.93], "notes": ["In r²SCAN, HSE06, DD-PBE0, HISS and relaxed HSE06, another charge's lowest form lies under the top of every hop that was found, so it may sooner change its charge in a film that has free electrons. Doing so in place may take more."]}], "note_on_the_runs": "A run of rough relaxations has up to four, with the time of all and the steps of the longest.", "run_times": ["rough r²SCAN relaxations of a search, in our DFT code, 15 runs (169 atoms): 418 to 2,817 s each on 4 vCPUs (AMD EPYC, Intel Xeon).", "rough r²SCAN bands, with their saddles and descents, in our DFT code, 40 runs (169 atoms): 122 to 5,133 s each on 4 vCPUs (AMD EPYC, AMD EPYC 9755, Intel Xeon).", "r²SCAN saddle search and single point, in our DFT code, 3 runs (169 atoms): 318 to 688 s each on 8 vCPUs (AMD EPYC, AMD EPYC 9755, Intel Xeon).", "single points in HSE06, DD-PBE0, HISS, with the search for lower states, in our DFT code, 6 runs (169 atoms): 38 to 52 s each on one H100.", "r²SCAN relaxation and single point, in our DFT code, 3 runs (169 atoms): 152 to 174 s each on 8 vCPUs (AMD EPYC).", "HSE06 relaxation and single point, in our DFT code, 3 runs (169 atoms): 22 to 29 s each on one H100.", "the whole cell's rough r²SCAN force constants, by finite differences, in our DFT code, 6 runs (169 atoms): 189 to 223 s each on one H100.", "HSE06 saddle search and single point, in our DFT code, 2 runs (169 atoms): 27 to 32 s each on one H100.", "single point with r²SCAN, then the RPA, in our DFT code, 4 runs (169 atoms): 86 to 106 s each on one H100.", "single points in r²SCAN, HSE06, DD-PBE0, HISS, with the search for lower states, in our DFT code, 2 runs (169 atoms): 40 to 62 s each on one H100."]}